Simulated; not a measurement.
{"series": "Adsorption of SiMe3Cl on monoclinic HfO₂(-111)", "what_changes": "how the surface is ended", "about": "These values are gathered from the members' own records, and the series may have further members that aren't given here. A pair of members is compared in the methods that have both. The methods disagree on it if two put it in opposite orders, each by more than any stated margin, and it's otherwise too close to tell if one is within that margin. Signs are counted likewise. A percentage is null where the mean size is within the margin. Agreement between methods doesn't show that they're right.", "quantities": [{"quantity": "adsorption energy, in eV", "methods_and_checks": ["Plane-wave PAW DFT, with one adsorbate in a periodic slab's cell. A learned potential proposed the poses, r²SCAN+rVV10 relaxed the best, and the other functionals took its lowest structure, which they relaxed again on metals and left as it was elsewhere, so another form may be lower in them. Each value is for the lowest structure found in which the adsorbate stays whole, counted from the clean slab and the free adsorbate, and is negative for binding. A member that reacted in every start, or in effect in its lowest structure, is missing. Reactions weren't searched for and no barrier was calculated, so a member with no remark on a lower product may be only metastable too. Members can also differ in their cell, as each one's coverage shows, and unlike surfaces in their slab's thickness and in how fully they're ended."], "members": [{"member": "bare monoclinic HfO₂(-111)", "note": "0.8 per nm²; Cl bonded to the surface's Hf at 2.95 Å; the search also met a lower product of a reaction, at -2.52 eV in r²SCAN+rVV10; its class is unchecked against measurements", "r²SCAN+rVV10": -0.87, "rev-vdW-DF2": -0.68, "RPBE-D3": -0.63, "HSE06-D3": -1.0, "ωB97M-V": -0.92}, {"member": "chlorinated monoclinic HfO₂(-111), with 2.3 terminal Cl and 6.9 bridging Cl per nm²", "note": "0.8 per nm²; no bond to the surface; its class is unchecked against measurements", "r²SCAN+rVV10": -0.41, "rev-vdW-DF2": -0.38, "RPBE-D3": -0.4, "HSE06-D3": -0.54, "ωB97M-V": -0.48}, {"member": "fluorinated monoclinic HfO₂(-111), with 18.3 F per nm²", "note": "0.8 per nm²; Cl bonded to the surface's Hf at 2.65 Å, with 3 Hf–O and 6 Hf–F bonds of the slab opened; counted from a metastable form of the clean slab; its class is unchecked against measurements", "r²SCAN+rVV10": -0.69, "rev-vdW-DF2": -0.73, "RPBE-D3": -0.98, "HSE06-D3": -0.93, "ωB97M-V": -0.76}, {"member": "hydroxylated monoclinic HfO₂(-111), with 2.3 terminal OH and 2.3 bridging OH per nm²", "note": "0.8 per nm²; Cl bonded to the surface's Hf at 2.85 Å; the search also met a lower product of a reaction, at -1.88 eV in r²SCAN+rVV10; its class is unchecked against measurements", "r²SCAN+rVV10": -0.85, "rev-vdW-DF2": -0.68, "RPBE-D3": -0.7, "HSE06-D3": -0.95, "ωB97M-V": -0.9}, {"member": "hydroxylated monoclinic HfO₂(-111), with 2.3 terminal OH, 2.3 bridging OH and 2.3 H₂O per nm²", "note": "0.8 per nm²; Cl bonded to the surface's Hf at 3.06 Å, hydrogen-bonded; its class is unchecked against measurements", "r²SCAN+rVV10": -0.68, "rev-vdW-DF2": -0.55, "RPBE-D3": -0.56, "HSE06-D3": -0.77, "ωB97M-V": -0.7}], "agreement": {"margin": 0.05, "all methods": {"on_each_member's_sign": {"agree": 5, "disagree": 0}, "on_each_pair's_order": {"agree": 6, "disagree": 2, "too_close_to_tell": 2}}, "rev-vdW-DF2 against r²SCAN+rVV10": {"on_each_member's_sign": {"agree": 5, "disagree": 0}, "on_each_pair's_order": {"agree": 6, "disagree": 0, "too_close_to_tell": 4}, "mean_difference": 0.096, "mean_absolute_difference_as_percent_of_the_mean_size": 16.0, "mean_absolute_difference_in_changes_between_members_as_percent_of_their_mean_size": 55.0}, "RPBE-D3 against r²SCAN+rVV10": {"on_each_member's_sign": {"agree": 5, "disagree": 0}, "on_each_pair's_order": {"agree": 6, "disagree": 2, "too_close_to_tell": 2}, "mean_difference": 0.046, "mean_absolute_difference_as_percent_of_the_mean_size": 23.1, "mean_absolute_difference_in_changes_between_members_as_percent_of_their_mean_size": 110.1}, "HSE06-D3 against r²SCAN+rVV10": {"on_each_member's_sign": {"agree": 5, "disagree": 0}, "on_each_pair's_order": {"agree": 7, "disagree": 0, "too_close_to_tell": 3}, "mean_difference": -0.138, "mean_absolute_difference_as_percent_of_the_mean_size": 19.7, "mean_absolute_difference_in_changes_between_members_as_percent_of_their_mean_size": 30.3}, "ωB97M-V against r²SCAN+rVV10": {"on_each_member's_sign": {"agree": 5, "disagree": 0}, "on_each_pair's_order": {"agree": 8, "disagree": 0, "too_close_to_tell": 2}, "mean_difference": -0.052, "mean_absolute_difference_as_percent_of_the_mean_size": 7.4, "mean_absolute_difference_in_changes_between_members_as_percent_of_their_mean_size": 11.0}}}]}